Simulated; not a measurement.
{"material": "C2/m As₂Te₃(001) on Fm-3m SrF₂(111)", "family": "junctions of semiconductors and insulators", "design": {"substrate": "SrF2", "film": "As2Te3", "fit": 1}, "method": "One abrupt interface between two stoichiometric slabs in vacuum, at 0 K, with the film strained to the substrate. Indices are on the axes of each space group's standard setting. Each crystal was relaxed beforehand in r²SCAN+rVV10 in VASP. The learned potential PET-MAD ranked its faces and endings, and with D3 chose the arrangement, and but for magnetic metals and some other magnets set the film's thinning and inner displacements and each slab's far face, which DFT holds as they are. r²SCAN+rVV10 in our DFT code (PAW, 480 eV, dipole correction) relaxed up to 6 Å on each side of the interface, and the same atoms of each slab alone, for up to three pairs of endings. The values are those of the pair with the highest work of separation less the cost of its two cuts, which is the potential's less what the bare slabs gain in DFT. Band edges are those of the unstrained bulk crystals in HSE06, plus any spin–orbit shift from r²SCAN in VASP, lined up by the atoms' potentials in each slab's middle, and followed to the interface along any field there.", "check_against_measurements": {"summary": "The valence offsets were compared with published measurements on 103 pairs, whatever face was measured, and the conduction offsets on 40, many of them derived from measured gaps. They were 0.91 and 0.93 eV off (root mean square). Half of the valence offsets were within 0.38 eV, but 19 missed by over 1 eV, and the worst by 3.9 eV. Sorted afterwards, those with a face that is said to be made neutral by a partly filled plane, or with a warning of a field, did no better than predicting no change, and those with a gap of over 6 eV were about 1.2 eV off. The work and the dipole are unchecked. About a fifth of the library was added after this comparison: most of its magnets, ordered alloys and semimetals, every crystal of over 24 atoms, and those with Pr, Nd or a noble gas.", "properties": {"valence offset": {"bar": "missed, with a mean error in a change of 0.92 eV, against a bar of 0.35 and 1.76 for predicting no change", "least_change_taken_as_resolved": "0.95 eV"}, "conduction offset": {"bar": "missed, with a mean error in a change of 0.70 eV, against a bar of 0.35 and 1.42 for predicting no change", "least_change_taken_as_resolved": "0.95 eV"}}}, "known_limit": "Our DFT code often warns that a k-mesh, which is shifted off Γ, lacks the crystal's symmetry. For 107 bulk crystals with that warning, the HSE06 gaps were within 0.1 eV of VASP's. Its effect on the slabs is untested.", "warnings": ["Spin–orbit coupling may close or invert As₂Te₃'s gap, which these edges don't allow for, so they may be out by a few tenths of an eV.", "Nothing tests how far the two crystals would react in time, or whether this interface could be grown. Other faces, endings or oxygen contents can give very different values."], "substrate": {"formula": "SrF2", "space_group": "Fm-3m", "lattice_lengths_A": [5.774, 5.774, 5.774], "face": "(111)", "cells_in_the_ending": 1, "outer_planes_before_relaxing": "F, Sr at 0.8 Å, F at 1.7 Å", "on_the_relaxed_bare_face": "each element's outermost atom lies at a depth of 0.0 Å for F and 0.8 Å for Sr", "hse06_gap_eV": 9.07, "r2scan_rvv10_gap_without_spin_orbit_coupling_eV": 7.5, "spin_orbit_coupling_included": true, "bare_ionisation_energy_eV": 9.41, "bare_electron_affinity_eV": 0.34}, "film": {"formula": "As2Te3", "space_group": "C2/m", "lattice_lengths_A": [14.653, 4.022, 10.022], "face": "(001)", "cells_in_the_ending": 1, "outer_planes_before_relaxing": "As, Te at 1.0 Å, Te at 1.5 Å, As at 3.0 Å", "on_the_relaxed_bare_face": "each element's outermost atom lies at a depth of 0.0 Å for As and 0.8 Å for Te", "note": "The lattice lengths are the unstrained crystal's, and the bare levels the strained film's.", "hse06_gap_eV": 0.67, "r2scan_rvv10_gap_without_spin_orbit_coupling_eV": 0.57, "spin_orbit_coupling_included": true, "bare_ionisation_energy_eV": 4.92, "bare_electron_affinity_eV": 4.26}, "fit": "2 cells of As₂Te₃(001) on 4 of SrF₂(111), with [010] along [10-1], in 57.7 Å² and 132 atoms; the film is strained by +1.5% and −3.5% in the plane and −0.1% along its normal", "values": {"valence_offset_eV": 4.68, "conduction_offset_eV": -3.72, "work_of_separation_J_per_m2": 0.26, "shortest_distance_across_A": 2.95, "interface_dipole_eV": 0.2, "alignment": "straddling (type I), with the lower conduction edge in As₂Te₃ and the higher valence edge in As₂Te₃"}, "standard_errors": {}, "definitions": {"valence_offset_eV": "The film's valence edge less the substrate's.", "conduction_offset_eV": "The film's conduction edge less the substrate's.", "work_of_separation_J_per_m2": "The energy to part the interface into two relaxed slabs, with the film still strained.", "shortest_distance_across_A": "The shortest distance between an atom of the substrate and one of the film.", "interface_dipole_eV": "How far joining raises the film's levels against the substrate's, from where a common vacuum level puts them."}, "search": ["the learned potential PET-MAD, with D3's dispersion, relaxed 32 placings, and has a work of separation of 0.30 J/m² for this one", "SrF₂ ends, before relaxing and in one cell of its face, in F, Sr at 0.8 Å, F at 1.7 Å", "As₂Te₃ ends, before relaxing and in one cell of its face, in As, Te at 1.0 Å, Te at 1.5 Å, As at 3.0 Å"], "other_endings": [], "bonding": "shortest distance across 2.95 Å (As–F, the film's atom first); contacts within 1.17 times their covalent radii and 0.7 Å of both atoms' shortest: As–Sr 1.7 per nm² at 3.44 Å, Te–Sr 1.7 per nm² at 3.87 Å", "structure": {"cell_A": [[4.083, 0.0, 0.0], [0.0, 14.143, 0.0], [0.0, 0.0, 64.0]], "symbols": "F Sr F F Sr F F Sr F F Sr F F Sr F F Sr F F Sr F F Sr F F Sr F F Sr F F Sr F F Sr F F Sr F F Sr F F Sr F F Sr F F Sr F F Sr F F Sr F F Sr F F Sr F F Sr F F Sr F F Sr F As Te Te As Te Te As Te Te As As Te Te As Te Te As Te Te As As Te Te As Te Te As Te Te As As Te Te As Te Te As Te Te As As Te Te As Te Te As Te Te As As Te Te As Te Te As Te Te As", "substrate_atoms": 72, "positions_from_the_learned_potential_A": [[0.0, 0.0, 7.5], [2.04, 1.18, 8.31], [0.0, 2.36, 9.15], [2.04, 1.18, 10.79], [4.08, 2.36, 11.63], [0.0, 0.0, 12.47], [0.0, 2.36, 14.13], [0.0, 0.0, 14.97], [2.04, 1.18, 15.8], [0.0, 0.0, 17.47], [2.04, 1.18, 18.3], [0.0, 2.36, 19.13], [2.04, 1.18, 20.8], [4.08, 2.36, 21.62], [0.0, 14.13, 22.49], [4.08, 2.34, 24.1], [0.0, 0.01, 24.95], [2.04, 1.2, 25.78], [2.05, 3.54, 7.5], [0.0, 4.71, 8.31], [2.05, 5.89, 9.15], [0.0, 4.72, 10.79], [2.04, 5.89, 11.63], [2.04, 3.54, 12.47], [2.04, 5.89, 14.13], [2.04, 3.54, 14.97], [0.0, 4.71, 15.8], [2.04, 3.54, 17.47], [0.0, 4.71, 18.3], [2.04, 5.89, 19.13], [0.0, 4.71, 20.8], [2.04, 5.89, 21.62], [2.04, 3.53, 22.47], [2.04, 5.9, 24.1], [2.03, 3.53, 24.93], [4.07, 4.7, 25.69], [0.0, 7.07, 7.5], [2.04, 8.25, 8.31], [0.0, 9.43, 9.15], [2.04, 8.25, 10.79], [4.08, 9.43, 11.63], [0.0, 7.07, 12.47], [0.0, 9.43, 14.13], [0.0, 7.07, 14.97], [2.04, 8.25, 15.8], [0.0, 7.07, 17.47], [2.04, 8.25, 18.3], [0.0, 9.43, 19.13], [2.04, 8.25, 20.8], [0.0, 9.43, 21.63], [4.08, 7.08, 22.46], [0.01, 9.46, 24.14], [4.08, 7.08, 24.92], [2.04, 8.24, 25.76], [2.05, 10.61, 7.5], [0.0, 11.79, 8.31], [2.05, 12.96, 9.15], [0.0, 11.79, 10.79], [2.04, 12.96, 11.63], [2.04, 10.61, 12.47], [2.04, 12.96, 14.13], [2.04, 10.61, 14.97], [0.0, 11.79, 15.8], [2.04, 10.61, 17.47], [0.0, 11.79, 18.3], [2.04, 12.96, 19.13], [0.0, 11.79, 20.8], [2.04, 12.96, 21.64], [2.04, 10.61, 22.5], [2.05, 12.96, 24.14], [2.05, 10.6, 24.99], [0.02, 11.82, 25.86], [0.1, 6.54, 56.5], [2.15, 1.95, 55.71], [2.14, 5.54, 55.04], [0.1, 1.21, 53.73], [0.1, 3.7, 52.61], [2.14, 0.25, 51.97], [2.14, 2.75, 50.85], [2.14, 5.41, 49.4], [0.1, 1.89, 48.94], [0.1, 4.32, 47.92], [2.14, 0.48, 46.65], [2.15, 2.91, 45.65], [2.14, 6.47, 45.17], [0.1, 2.06, 43.71], [0.1, 4.55, 42.59], [2.15, 1.04, 42.01], [2.14, 3.53, 40.87], [2.14, 6.19, 39.41], [0.1, 2.68, 38.95], [0.1, 5.1, 37.93], [2.14, 1.26, 36.66], [2.15, 3.69, 35.66], [0.1, 0.18, 35.19], [0.1, 2.85, 33.73], [0.12, 5.35, 32.66], [2.14, 1.89, 31.97], [2.14, 4.4, 30.9], [2.16, 7.17, 29.73], [0.13, 3.72, 28.9], [0.12, 6.24, 28.26], [2.14, 13.62, 56.5], [0.11, 9.02, 55.71], [0.1, 12.61, 55.04], [2.14, 8.28, 53.73], [2.14, 10.77, 52.61], [0.1, 7.32, 51.97], [0.1, 9.82, 50.85], [0.1, 12.48, 49.4], [2.14, 8.97, 48.94], [2.14, 11.39, 47.92], [0.1, 7.56, 46.65], [0.1, 9.98, 45.65], [0.1, 13.54, 45.17], [2.14, 9.14, 43.71], [2.15, 11.62, 42.59], [0.1, 8.11, 42.01], [0.1, 10.6, 40.87], [0.1, 13.26, 39.41], [2.14, 9.75, 38.95], [2.14, 12.17, 37.93], [0.1, 8.34, 36.66], [0.1, 10.76, 35.66], [2.14, 7.25, 35.19], [2.14, 9.92, 33.73], [2.13, 12.4, 32.56], [0.1, 8.97, 31.99], [0.09, 11.41, 30.8], [0.08, 14.13, 29.32], [2.13, 10.59, 28.85], [2.11, 13.03, 27.95]], "relaxed_positions_A": [[0.0, 0.0, 7.5], [2.04, 1.18, 8.31], [0.0, 2.36, 9.15], [2.04, 1.18, 10.79], [4.08, 2.36, 11.63], [0.0, 0.0, 12.47], [0.0, 2.36, 14.13], [0.0, 0.0, 14.97], [2.04, 1.18, 15.8], [0.0, 0.0, 17.47], [2.04, 1.18, 18.3], [0.0, 2.36, 19.13], [2.04, 1.18, 20.8], [4.08, 2.36, 21.62], [0.0, 14.14, 22.48], [4.08, 2.34, 24.1], [0.0, 0.02, 24.96], [2.04, 1.21, 25.76], [2.05, 3.54, 7.5], [0.0, 4.71, 8.31], [2.05, 5.89, 9.15], [0.0, 4.72, 10.79], [2.04, 5.89, 11.63], [2.04, 3.54, 12.47], [2.04, 5.89, 14.13], [2.04, 3.54, 14.97], [0.0, 4.71, 15.8], [2.04, 3.54, 17.47], [0.0, 4.71, 18.3], [2.04, 5.89, 19.13], [0.0, 4.71, 20.8], [2.04, 5.89, 21.62], [2.04, 3.53, 22.46], [2.04, 5.9, 24.09], [2.04, 3.53, 24.93], [4.07, 4.71, 25.66], [0.0, 7.07, 7.5], [2.04, 8.25, 8.31], [0.0, 9.43, 9.15], [2.04, 8.25, 10.79], [4.08, 9.43, 11.63], [0.0, 7.07, 12.47], [0.0, 9.43, 14.13], [0.0, 7.07, 14.97], [2.04, 8.25, 15.8], [0.0, 7.07, 17.47], [2.04, 8.25, 18.3], [0.0, 9.43, 19.13], [2.04, 8.25, 20.8], [0.0, 9.44, 21.63], [4.08, 7.09, 22.45], [0.0, 9.46, 24.12], [4.08, 7.09, 24.91], [2.04, 8.24, 25.75], [2.05, 10.61, 7.5], [0.0, 11.79, 8.31], [2.05, 12.96, 9.15], [0.0, 11.79, 10.79], [2.04, 12.96, 11.63], [2.04, 10.61, 12.47], [2.04, 12.96, 14.13], [2.04, 10.61, 14.97], [0.0, 11.79, 15.8], [2.04, 10.61, 17.47], [0.0, 11.79, 18.3], [2.04, 12.96, 19.13], [0.0, 11.79, 20.8], [2.04, 12.96, 21.64], [2.04, 10.61, 22.49], [2.05, 12.96, 24.13], [2.05, 10.6, 24.98], [0.01, 11.81, 25.83], [0.1, 6.6, 56.47], [2.15, 2.0, 55.68], [2.14, 5.59, 55.01], [0.09, 1.26, 53.7], [0.1, 3.75, 52.58], [2.14, 0.3, 51.94], [2.14, 2.8, 50.82], [2.14, 5.46, 49.37], [0.1, 1.95, 48.91], [0.1, 4.37, 47.89], [2.14, 0.53, 46.62], [2.14, 2.96, 45.62], [2.14, 6.52, 45.14], [0.1, 2.11, 43.68], [0.1, 4.6, 42.56], [2.14, 1.09, 41.98], [2.14, 3.58, 40.84], [2.14, 6.24, 39.38], [0.1, 2.73, 38.92], [0.1, 5.15, 37.9], [2.14, 1.32, 36.63], [2.14, 3.74, 35.63], [0.1, 0.23, 35.16], [0.1, 2.9, 33.7], [0.11, 5.36, 32.55], [2.14, 1.89, 31.99], [2.14, 4.35, 30.85], [2.15, 7.09, 29.74], [0.12, 3.65, 28.87], [0.11, 6.16, 28.22], [2.14, 13.67, 56.47], [0.11, 9.07, 55.68], [0.1, 12.66, 55.01], [2.14, 8.33, 53.7], [2.14, 10.82, 52.58], [0.1, 7.37, 51.94], [0.09, 9.87, 50.82], [0.1, 12.53, 49.37], [2.14, 9.02, 48.91], [2.14, 11.44, 47.89], [0.1, 7.61, 46.62], [0.1, 10.03, 45.62], [0.1, 13.59, 45.14], [2.14, 9.19, 43.68], [2.14, 11.67, 42.56], [0.1, 8.16, 41.98], [0.09, 10.65, 40.84], [0.1, 13.31, 39.38], [2.14, 9.8, 38.92], [2.14, 12.22, 37.9], [0.1, 8.39, 36.63], [0.1, 10.81, 35.63], [2.14, 7.3, 35.16], [2.14, 9.97, 33.7], [2.13, 12.42, 32.49], [0.1, 8.99, 32.0], [0.09, 11.41, 30.78], [0.09, 14.1, 29.38], [2.13, 10.57, 28.85], [2.12, 13.01, 27.95]], "largest_force_eV_per_A": 0.052}, "run_times": ["structure search with the learned potential PET-MAD and D3 (132 atoms): 263 s on 16 vCPUs (AMD EPYC).", "r²SCAN+rVV10 potentials and edges of a bulk crystal in our DFT code, 2 runs (3 to 10 atoms): 6 to 8 s each on 16 vCPUs (AMD EPYC, Intel Xeon).", "HSE06 band edges of a bulk crystal in our DFT code, 2 runs (3 to 10 atoms): 9 to 19 s each on 16 vCPUs (AMD EPYC, Intel Xeon).", "r²SCAN+rVV10 relaxation of a slab in our DFT code, 3 runs (60 to 132 atoms): 82 to 373 s each on 16 vCPUs (AMD EPYC, Intel Xeon).", "r²SCAN+rVV10 single point of a slab in our DFT code, 3 runs (60 to 132 atoms): 42 to 386 s each on 16 vCPUs (AMD EPYC, Intel Xeon)."]}